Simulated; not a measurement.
{"series": "added HX (10.8 per nm², or 14/9 for each (1×1) cell of the unreconstructed face), on bare α-MoO₃(010)", "what_changes": "the halogen X", "about": "These values are gathered from the members' own records, and the series may have further members that aren't given here. A pair of members is compared in the methods that have both. The methods disagree on it if two put it in opposite orders, each by more than any stated margin, and it's otherwise too close to tell if one is within that margin. Signs are counted likewise. A percentage is null where the mean size is within the margin. Agreement between methods doesn't show that they're right.", "quantities": [{"quantity": "the mean energy of HX(g) → HX(surface, split or whole), in eV", "methods_and_checks": ["r²SCAN+rVV10, on the lowest structures that a search on learned potentials and DFT's relaxations found. A mean or a change counts from the starting surface. RPBE, rev-vdW-DF2 and HSE06 are single points on the r²SCAN+rVV10 structures and lattice, and of those only rev-vdW-DF2 has dispersion. The cell keeps the untreated lattice, so a modified layer can be strained. Energies have no zero-point, thermal or spin–orbit terms, and none is a barrier. These values haven't been checked against measurements."], "members": [{"member": "F", "note": "Back bonds broken in the cell: 6. Added atoms that lie beneath a neighbour, other than H on N, O or a halogen: 3. Atoms other than H, N, O, S and halogens that lie over 1.2 Å from the starting places that they best match: 1 Mo (up to 3.2 Å; 1 lifted by over 1.5 Å, and at most 3.0). Still whole: 5 of the 14 HF. Formed, and still on the surface: 1 H₂O and 2 H₃O⁺.", "r²SCAN+rVV10": -0.58, "RPBE": -0.26, "rev-vdW-DF2": -0.49, "HSE06": -0.4}, {"member": "Cl", "note": "Back bonds broken in the cell: 9. Added atoms that lie beneath a neighbour, other than H on N, O or a halogen: 3. Atoms other than H, N, O, S and halogens that lie over 1.2 Å from the starting places that they best match: 3 Mo (up to 6.1 Å; 3 lifted by over 1.5 Å, and at most 5.9). Still whole: 1 of the 14 HCl. Formed, and still on the surface: 4 H₂O (2 bonded to an atom of the surface) and 1 H₃O⁺.", "r²SCAN+rVV10": -0.41, "RPBE": -0.06, "rev-vdW-DF2": -0.36, "HSE06": -0.22}, {"member": "Br", "note": "Back bonds broken in the cell: 9. Added atoms that lie beneath a neighbour, other than H on N, O or a halogen: 3. Atoms other than H, N, O, S and halogens that lie over 1.2 Å from the starting places that they best match: 3 Mo (up to 7.7 Å; 3 lifted by over 1.5 Å, and at most 7.6). Still whole: 0 of the 14 HBr. Formed, and still on the surface: 4 H₂O (1 bonded to an atom of the surface) and 1 H₃O⁺.", "r²SCAN+rVV10": -0.51, "RPBE": -0.15, "rev-vdW-DF2": -0.46, "HSE06": -0.32}], "agreement": {"margin": 0.03, "all methods": {"on_each_member's_sign": {"agree": 3, "disagree": 0}, "on_each_pair's_order": {"agree": 2, "disagree": 0, "too_close_to_tell": 1}}, "RPBE against r²SCAN+rVV10": {"on_each_member's_sign": {"agree": 3, "disagree": 0}, "on_each_pair's_order": {"agree": 3, "disagree": 0}, "mean_difference": 0.343, "mean_absolute_difference_as_percent_of_the_mean_size": 68.7, "mean_absolute_difference_in_changes_between_members_as_percent_of_their_mean_size": 23.5}, "rev-vdW-DF2 against r²SCAN+rVV10": {"on_each_member's_sign": {"agree": 3, "disagree": 0}, "on_each_pair's_order": {"agree": 2, "disagree": 0, "too_close_to_tell": 1}, "mean_difference": 0.0633, "mean_absolute_difference_as_percent_of_the_mean_size": 12.7, "mean_absolute_difference_in_changes_between_members_as_percent_of_their_mean_size": 23.5}, "HSE06 against r²SCAN+rVV10": {"on_each_member's_sign": {"agree": 3, "disagree": 0}, "on_each_pair's_order": {"agree": 3, "disagree": 0}, "mean_difference": 0.187, "mean_absolute_difference_as_percent_of_the_mean_size": 37.3, "mean_absolute_difference_in_changes_between_members_as_percent_of_their_mean_size": 5.9}}}, {"quantity": "the rise of the vacuum level over the slab's inside, in eV", "methods_and_checks": ["r²SCAN+rVV10, on the lowest structures that a search on learned potentials and DFT's relaxations found. A mean or a change counts from the starting surface. RPBE, rev-vdW-DF2 and HSE06 are single points on the r²SCAN+rVV10 structures and lattice, and of those only rev-vdW-DF2 has dispersion. The cell keeps the untreated lattice, so a modified layer can be strained. Energies have no zero-point, thermal or spin–orbit terms, and none is a barrier. These values haven't been checked against measurements. A rebuilt layer's shift of levels depends on the structure that its search ended in, which all the methods share. In 76 such layers a second search moved it by a mean 22% (0.24 eV) in r²SCAN+rVV10, and by up to 2 eV, with a change of sign. It moved 78 plain overlayers' shifts by a mean 4%, and seven of those by 0.05 to 0.5 eV."], "members": [{"member": "F", "r²SCAN+rVV10": -0.68, "RPBE": -0.68, "rev-vdW-DF2": -0.66, "HSE06": -0.68}, {"member": "Cl", "r²SCAN+rVV10": -0.58, "RPBE": -0.52, "rev-vdW-DF2": -0.6, "HSE06": -0.58}, {"member": "Br", "r²SCAN+rVV10": -0.74, "RPBE": -0.72, "rev-vdW-DF2": -0.82, "HSE06": -0.7}], "agreement": {"margin": 0.03, "all methods": {"on_each_member's_sign": {"agree": 3, "disagree": 0}, "on_each_pair's_order": {"agree": 2, "disagree": 0, "too_close_to_tell": 1}}, "RPBE against r²SCAN+rVV10": {"on_each_member's_sign": {"agree": 3, "disagree": 0}, "on_each_pair's_order": {"agree": 3, "disagree": 0}, "mean_difference": 0.0267, "mean_absolute_difference_as_percent_of_the_mean_size": 4.0, "mean_absolute_difference_in_changes_between_members_as_percent_of_their_mean_size": 37.5}, "rev-vdW-DF2 against r²SCAN+rVV10": {"on_each_member's_sign": {"agree": 3, "disagree": 0}, "on_each_pair's_order": {"agree": 3, "disagree": 0}, "mean_difference": -0.0267, "mean_absolute_difference_as_percent_of_the_mean_size": 6.0, "mean_absolute_difference_in_changes_between_members_as_percent_of_their_mean_size": 62.5}, "HSE06 against r²SCAN+rVV10": {"on_each_member's_sign": {"agree": 3, "disagree": 0}, "on_each_pair's_order": {"agree": 2, "disagree": 0, "too_close_to_tell": 1}, "mean_difference": 0.0133, "mean_absolute_difference_as_percent_of_the_mean_size": 2.0, "mean_absolute_difference_in_changes_between_members_as_percent_of_their_mean_size": 25.0}}}, {"quantity": "the energy to take off H₂O(g), in eV", "methods_and_checks": ["r²SCAN+rVV10. Each value is one local removal from the lowest structure that a search found, with ligands from within 5 Å. What stays behind was only relaxed, so a value is an upper bound, and can jump by several eV between members with the atom that was within reach and how well its hole heals. All the methods share those structures, so their agreement doesn't make such a jump a trend in etching. None has been checked against a measurement. RPBE, rev-vdW-DF2 and HSE06 are single points on the r²SCAN+rVV10 structures and lattice, and of those only rev-vdW-DF2 has dispersion. The cell keeps the untreated lattice, so a modified layer can be strained. Energies have no zero-point, thermal or spin–orbit terms, and none is a barrier."], "members": [{"member": "F", "note": "Bonds cut: none. It had 2 of its 2 ligands already.", "r²SCAN+rVV10": 0.93, "RPBE": 0.52, "rev-vdW-DF2": 0.87, "HSE06": 0.72}, {"member": "Cl", "note": "Bonds cut: none. It had 2 of its 2 ligands already.", "r²SCAN+rVV10": 0.68, "RPBE": 0.15, "rev-vdW-DF2": 0.61, "HSE06": 0.4}], "agreement": {"margin": 0.03, "all methods": {"on_each_member's_sign": {"agree": 2, "disagree": 0}, "on_each_pair's_order": {"agree": 1, "disagree": 0}}, "RPBE against r²SCAN+rVV10": {"on_each_member's_sign": {"agree": 2, "disagree": 0}, "on_each_pair's_order": {"agree": 1, "disagree": 0}, "mean_difference": -0.47, "mean_absolute_difference_as_percent_of_the_mean_size": 58.4, "mean_absolute_difference_in_changes_between_members_as_percent_of_their_mean_size": 48.0}, "rev-vdW-DF2 against r²SCAN+rVV10": {"on_each_member's_sign": {"agree": 2, "disagree": 0}, "on_each_pair's_order": {"agree": 1, "disagree": 0}, "mean_difference": -0.065, "mean_absolute_difference_as_percent_of_the_mean_size": 8.1, "mean_absolute_difference_in_changes_between_members_as_percent_of_their_mean_size": 4.0}, "HSE06 against r²SCAN+rVV10": {"on_each_member's_sign": {"agree": 2, "disagree": 0}, "on_each_pair's_order": {"agree": 1, "disagree": 0}, "mean_difference": -0.245, "mean_absolute_difference_as_percent_of_the_mean_size": 30.4, "mean_absolute_difference_in_changes_between_members_as_percent_of_their_mean_size": 28.0}}}]}